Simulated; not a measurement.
{"material": "P2₁/m ZrSe₃(001) on P2₁3 RuSi(110)", "family": "junctions of semiconductors and insulators", "design": {"substrate": "RuSi", "film": "ZrSe3", "fit": 1}, "method": "One abrupt interface between two stoichiometric slabs in vacuum, at 0 K, with the film strained to the substrate. Indices are on the axes of each space group's standard setting. Each crystal was relaxed beforehand in r²SCAN+rVV10 in VASP. The learned potential PET-MAD ranked its faces and endings, and with D3 chose the arrangement, and but for magnetic metals and some other magnets set the film's thinning and inner displacements and each slab's far face, which DFT holds as they are. r²SCAN+rVV10 in our DFT code (PAW, 480 eV, dipole correction) relaxed up to 6 Å on each side of the interface, and the same atoms of each slab alone, for up to three pairs of endings. The values are those of the pair with the highest work of separation less the cost of its two cuts, which is the potential's less what the bare slabs gain in DFT. Band edges are those of the unstrained bulk crystals in HSE06, plus any spin–orbit shift from r²SCAN in VASP, lined up by the atoms' potentials in each slab's middle, and followed to the interface along any field there.", "check_against_measurements": {"summary": "The valence offsets were compared with published measurements on 103 pairs, whatever face was measured, and the conduction offsets on 40, many of them derived from measured gaps. They were 0.91 and 0.93 eV off (root mean square). Half of the valence offsets were within 0.38 eV, but 19 missed by over 1 eV, and the worst by 3.9 eV. Sorted afterwards, those with a face that is said to be made neutral by a partly filled plane, or with a warning of a field, did no better than predicting no change, and those with a gap of over 6 eV were about 1.2 eV off. The work and the dipole are unchecked. About a fifth of the library was added after this comparison: most of its magnets, ordered alloys and semimetals, every crystal of over 24 atoms, and those with Pr, Nd or a noble gas.", "properties": {"valence offset": {"bar": "missed, with a mean error in a change of 0.92 eV, against a bar of 0.35 and 1.76 for predicting no change", "least_change_taken_as_resolved": "0.95 eV"}, "conduction offset": {"bar": "missed, with a mean error in a change of 0.70 eV, against a bar of 0.35 and 1.42 for predicting no change", "least_change_taken_as_resolved": "0.95 eV"}}}, "warnings": ["Nothing tests how far the two crystals would react in time, or whether this interface could be grown. Other faces, endings or oxygen contents can give very different values."], "caution": "Some of these results are doubtful; see the notes after them.", "substrate": {"formula": "RuSi", "space_group": "P2_13", "lattice_lengths_A": [4.701, 4.701, 4.701], "face": "(110)", "cells_in_the_ending": 1, "outer_planes_before_relaxing": "Si, RuSi at 0.6 Å, Ru₂ at 1.4 Å, RuSi at 2.2 Å", "on_the_relaxed_bare_face": "each element's outermost atom lies at a depth of 0.0 Å for Si and 0.5 Å for Ru", "hse06_gap_eV": 0.7, "r2scan_rvv10_gap_without_spin_orbit_coupling_eV": 0.3, "spin_orbit_coupling_included": true, "bare_ionisation_energy_eV": 5.52, "bare_electron_affinity_eV": 4.82}, "film": {"formula": "ZrSe3", "space_group": "P2_1/m", "lattice_lengths_A": [5.418, 3.761, 9.544], "face": "(001)", "cells_in_the_ending": 1, "outer_planes_before_relaxing": "Se₂, Zr at 1.7 Å, Se at 2.6 Å", "on_the_relaxed_bare_face": "each element's outermost atom lies at a depth of 0.0 Å for Se and 1.6 Å for Zr", "note": "The lattice lengths are the unstrained crystal's, and the bare levels the strained film's.", "hse06_gap_eV": 0.95, "r2scan_rvv10_gap_without_spin_orbit_coupling_eV": 0.56, "spin_orbit_coupling_included": true, "bare_ionisation_energy_eV": 5.74, "bare_electron_affinity_eV": 4.79}, "fit": "3 cells of ZrSe₃(001) on 2 of RuSi(110), with [1-10] along [1-10], in 62.5 Å² and 184 atoms; the film is strained by +2.1% and +0.2% in the plane and −0.4% along its normal", "values": {"valence_offset_eV": -0.44, "conduction_offset_eV": -0.19, "work_of_separation_J_per_m2": 0.97, "shortest_distance_across_A": 2.37, "interface_dipole_eV": -0.22, "alignment": "staggered (type II), with the lower conduction edge in ZrSe₃ and the higher valence edge in RuSi"}, "standard_errors": {"valence_offset_eV": 0.2, "conduction_offset_eV": 0.2, "interface_dipole_eV": 0.2}, "definitions": {"valence_offset_eV": "The film's valence edge less the substrate's.", "conduction_offset_eV": "The film's conduction edge less the substrate's.", "work_of_separation_J_per_m2": "The energy to part the interface into two relaxed slabs, with the film still strained.", "shortest_distance_across_A": "The shortest distance between an atom of the substrate and one of the film.", "interface_dipole_eV": "How far joining raises the film's levels against the substrate's, from where a common vacuum level puts them.", "standard_errors": "Rough allowances for tied endings, a field in a slab, charge in r²SCAN's bands or a semimetal's gap on the k-mesh. They aren't statistical, and leave out the method's own error."}, "search": ["the learned potential PET-MAD, with D3's dispersion, relaxed 32 placings, and has a work of separation of 1.11 J/m² for this one", "RuSi ends, before relaxing and in one cell of its face, in Si, RuSi at 0.6 Å, Ru₂ at 1.4 Å, RuSi at 2.2 Å", "ZrSe₃ ends, before relaxing and in one cell of its face, in Se₂, Zr at 1.7 Å, Se at 2.6 Å"], "other_endings": [], "bonding": "shortest distance across 2.37 Å (Se–Si, the film's atom first); contacts within 1.17 times their covalent radii and 0.7 Å of both atoms' shortest: Se–Si 3.2 per nm² at 2.37–2.43 Å, Se–Ru 6.4 per nm² at 2.51–3.06 Å", "structure": {"cell_A": [[0.0, 6.648, 0.0], [-9.402, 0.0, 0.0], [0.0, 0.0, 64.0]], "symbols": "Si Ru Si Ru Ru Ru Si Si Si Ru Si Ru Ru Ru Si Si Si Ru Si Ru Ru Ru Si Si Si Ru Si Ru Ru Ru Si Si Si Ru Si Ru Ru Ru Si Si Si Ru Si Ru Ru Ru Si Si Si Ru Si Ru Ru Ru Si Si Si Ru Si Ru Ru Ru Si Si Si Ru Si Ru Ru Ru Si Si Si Ru Si Ru Ru Ru Si Si Si Ru Si Ru Ru Ru Si Si Si Ru Si Ru Ru Ru Si Si Si Ru Si Ru Ru Ru Si Si Si Ru Si Ru Ru Ru Si Si Se Se Zr Se Se Zr Se Se Se Se Zr Se Se Zr Se Se Se Se Zr Se Se Zr Se Se Se Se Zr Se Se Zr Se Se Se Se Zr Se Se Zr Se Se Se Se Zr Se Se Zr Se Se Se Se Zr Se Se Zr Se Se Se Se Zr Se Se Zr Se Se Se Se Zr Se Se Zr Se Se", "substrate_atoms": 112, "positions_from_the_learned_potential_A": [[-1.86, 3.23, 7.27], [-4.18, 2.63, 7.79], [-2.81, 0.64, 7.94], [-0.48, 0.1, 8.54], [-2.8, 5.0, 8.66], [-1.78, 2.42, 9.48], [-0.39, 4.45, 9.21], [-4.26, 1.73, 10.01], [-1.91, 6.61, 10.46], [-4.16, 5.86, 11.05], [-2.75, 3.95, 11.05], [-0.56, 3.34, 11.86], [-2.9, 1.66, 11.94], [-1.79, 5.78, 12.71], [-0.41, 1.08, 12.71], [-4.29, 4.99, 13.29], [-1.94, 3.32, 13.79], [-4.14, 2.53, 14.37], [-2.76, 0.58, 14.37], [-0.56, 0.0, 15.17], [-2.92, 4.99, 15.24], [-1.79, 2.46, 16.04], [-0.41, 4.4, 16.04], [-4.29, 1.66, 16.62], [-1.94, 0.0, 17.11], [-4.14, 5.85, 17.7], [-2.76, 3.91, 17.7], [-0.56, 3.32, 18.5], [-2.92, 1.66, 18.56], [-1.79, 5.78, 19.36], [-0.41, 1.08, 19.36], [-4.29, 4.99, 19.94], [-1.94, 3.32, 20.44], [-4.14, 2.53, 21.02], [-2.76, 0.58, 21.02], [-0.56, 0.0, 21.82], [-2.92, 4.99, 21.88], [-1.79, 2.46, 22.68], [-0.41, 4.4, 22.68], [-4.29, 1.66, 23.27], [-1.94, 0.0, 23.76], [-4.14, 5.85, 24.35], [-2.76, 3.91, 24.35], [-0.54, 3.32, 25.11], [-2.9, 1.66, 25.19], [-1.81, 5.73, 26.0], [-0.39, 1.06, 26.0], [-4.18, 5.06, 26.6], [-1.88, 3.41, 27.07], [-4.07, 2.69, 27.56], [-2.7, 0.62, 27.77], [-0.42, 0.09, 28.26], [-2.82, 5.02, 28.7], [-1.76, 2.44, 29.29], [-0.44, 4.46, 29.0], [-4.1, 1.62, 29.69], [-6.56, 3.23, 7.27], [-8.88, 2.63, 7.79], [-7.51, 0.64, 7.94], [-5.18, 0.1, 8.54], [-7.5, 5.0, 8.66], [-6.48, 2.42, 9.48], [-5.09, 4.45, 9.21], [-8.96, 1.73, 10.01], [-6.61, 6.61, 10.46], [-8.86, 5.86, 11.05], [-7.45, 3.95, 11.05], [-5.26, 3.34, 11.86], [-7.6, 1.66, 11.94], [-6.49, 5.78, 12.71], [-5.11, 1.08, 12.71], [-8.99, 4.99, 13.29], [-6.64, 3.32, 13.79], [-8.84, 2.53, 14.37], [-7.46, 0.58, 14.37], [-5.27, 0.0, 15.17], [-7.62, 4.99, 15.24], [-6.49, 2.46, 16.04], [-5.11, 4.4, 16.04], [-8.99, 1.66, 16.62], [-6.64, 0.0, 17.11], [-8.84, 5.85, 17.7], [-7.46, 3.91, 17.7], [-5.27, 3.32, 18.5], [-7.62, 1.66, 18.56], [-6.49, 5.78, 19.36], [-5.11, 1.08, 19.36], [-8.99, 4.99, 19.94], [-6.64, 3.32, 20.44], [-8.84, 2.53, 21.02], [-7.46, 0.58, 21.02], [-5.27, 0.0, 21.82], [-7.62, 4.99, 21.88], [-6.49, 2.46, 22.68], [-5.11, 4.4, 22.68], [-8.99, 1.66, 23.27], [-6.64, 0.0, 23.76], [-8.84, 5.85, 24.35], [-7.46, 3.91, 24.35], [-5.25, 3.32, 25.11], [-7.6, 1.66, 25.21], [-6.52, 5.72, 26.0], [-5.1, 1.06, 25.99], [-8.89, 5.06, 26.61], [-6.61, 3.39, 27.06], [-8.79, 2.69, 27.6], [-7.4, 0.61, 27.78], [-5.11, 0.1, 28.24], [-7.51, 5.01, 28.7], [-6.42, 2.43, 29.27], [-5.14, 4.45, 28.96], [-8.86, 1.6, 29.73], [-5.74, 6.01, 56.73], [-7.56, 1.86, 56.69], [-0.39, 1.73, 55.1], [-8.22, 6.16, 54.1], [-8.23, 2.84, 53.13], [-6.65, 0.62, 52.14], [-8.86, 0.52, 50.55], [-7.61, 5.18, 50.49], [-8.13, 2.8, 47.31], [-6.87, 0.82, 47.25], [-9.08, 0.72, 45.66], [-7.51, 5.15, 44.69], [-7.51, 1.83, 43.69], [-5.94, 6.26, 42.72], [-8.15, 6.16, 41.13], [-0.63, 1.96, 41.06], [-7.42, 1.79, 37.89], [-6.15, 6.46, 37.83], [-8.36, 6.36, 36.24], [-0.55, 1.93, 35.23], [-6.78, 0.81, 34.3], [-8.43, 3.1, 33.29], [-7.5, 5.17, 31.53], [-9.0, 0.8, 31.94], [-8.88, 3.79, 56.73], [-1.29, 6.29, 56.69], [-3.53, 6.16, 55.1], [-1.95, 3.94, 54.1], [-1.96, 0.62, 53.13], [-0.38, 5.05, 52.14], [-2.59, 4.95, 50.55], [-1.34, 2.97, 50.49], [-1.86, 0.58, 47.31], [-0.6, 5.25, 47.25], [-2.81, 5.15, 45.66], [-1.24, 2.93, 44.69], [-1.24, 6.26, 43.69], [-9.07, 4.04, 42.72], [-1.88, 3.94, 41.13], [-3.76, 6.39, 41.06], [-1.15, 6.22, 37.89], [-9.29, 4.24, 37.83], [-2.09, 4.14, 36.24], [-3.65, 6.34, 35.19], [-0.54, 5.26, 34.25], [-2.06, 0.8, 33.24], [-1.48, 3.09, 31.68], [-2.91, 5.22, 31.52], [-2.61, 1.58, 56.73], [-4.43, 4.08, 56.69], [-6.66, 3.95, 55.1], [-5.09, 1.73, 54.1], [-5.09, 5.05, 53.13], [-3.52, 2.84, 52.14], [-5.73, 2.74, 50.55], [-4.48, 0.75, 50.49], [-4.99, 5.02, 47.31], [-3.73, 3.03, 47.25], [-5.94, 2.94, 45.66], [-4.37, 0.72, 44.69], [-4.38, 4.04, 43.69], [-2.8, 1.83, 42.72], [-5.01, 1.73, 41.13], [-6.9, 4.17, 41.06], [-4.28, 4.01, 37.89], [-3.02, 2.02, 37.83], [-5.23, 1.93, 36.24], [-6.8, 4.14, 35.2], [-3.66, 3.05, 34.28], [-5.21, 5.2, 33.23], [-4.39, 0.79, 31.92], [-6.21, 3.06, 31.69]], "relaxed_positions_A": [[-1.86, 3.23, 7.27], [-4.18, 2.63, 7.79], [-2.81, 0.64, 7.94], [-0.48, 0.1, 8.54], [-2.8, 5.0, 8.66], [-1.78, 2.42, 9.48], [-0.39, 4.45, 9.21], [-4.26, 1.73, 10.01], [-1.91, 6.61, 10.46], [-4.16, 5.86, 11.05], [-2.75, 3.95, 11.05], [-0.56, 3.34, 11.86], [-2.9, 1.66, 11.94], [-1.79, 5.78, 12.71], [-0.41, 1.08, 12.71], [-4.29, 4.99, 13.29], [-1.94, 3.32, 13.79], [-4.14, 2.53, 14.37], [-2.76, 0.58, 14.37], [-0.56, 0.0, 15.17], [-2.92, 4.99, 15.24], [-1.79, 2.46, 16.04], [-0.41, 4.4, 16.04], [-4.29, 1.66, 16.62], [-1.94, 0.0, 17.11], [-4.14, 5.85, 17.7], [-2.76, 3.91, 17.7], [-0.56, 3.32, 18.5], [-2.92, 1.66, 18.56], [-1.79, 5.78, 19.36], [-0.41, 1.08, 19.36], [-4.29, 4.99, 19.94], [-1.94, 3.32, 20.44], [-4.14, 2.53, 21.02], [-2.76, 0.58, 21.02], [-0.56, 0.0, 21.82], [-2.92, 4.99, 21.88], [-1.79, 2.46, 22.68], [-0.41, 4.4, 22.68], [-4.29, 1.66, 23.27], [-1.94, 0.0, 23.76], [-4.14, 5.85, 24.35], [-2.76, 3.91, 24.35], [-0.55, 3.32, 25.13], [-2.91, 1.66, 25.19], [-1.8, 5.76, 25.98], [-0.38, 1.06, 26.02], [-4.23, 5.04, 26.6], [-1.89, 3.36, 27.08], [-4.09, 2.64, 27.57], [-2.72, 0.6, 27.77], [-0.44, 0.04, 28.3], [-2.84, 4.99, 28.61], [-1.79, 2.41, 29.31], [-0.47, 4.45, 29.03], [-4.11, 1.57, 29.73], [-6.56, 3.23, 7.27], [-8.88, 2.63, 7.79], [-7.51, 0.64, 7.94], [-5.18, 0.1, 8.54], [-7.5, 5.0, 8.66], [-6.48, 2.42, 9.48], [-5.09, 4.45, 9.21], [-8.96, 1.73, 10.01], [-6.61, 6.61, 10.46], [-8.86, 5.86, 11.05], [-7.45, 3.95, 11.05], [-5.26, 3.34, 11.86], [-7.6, 1.66, 11.94], [-6.49, 5.78, 12.71], [-5.11, 1.08, 12.71], [-8.99, 4.99, 13.29], [-6.64, 3.32, 13.79], [-8.84, 2.53, 14.37], [-7.46, 0.58, 14.37], [-5.27, 0.0, 15.17], [-7.62, 4.99, 15.24], [-6.49, 2.46, 16.04], [-5.11, 4.4, 16.04], [-8.99, 1.66, 16.62], [-6.64, 0.0, 17.11], [-8.84, 5.85, 17.7], [-7.46, 3.91, 17.7], [-5.27, 3.32, 18.5], [-7.62, 1.66, 18.56], [-6.49, 5.78, 19.36], [-5.11, 1.08, 19.36], [-8.99, 4.99, 19.94], [-6.64, 3.32, 20.44], [-8.84, 2.53, 21.02], [-7.46, 0.58, 21.02], [-5.27, 0.0, 21.82], [-7.62, 4.99, 21.88], [-6.49, 2.46, 22.68], [-5.11, 4.4, 22.68], [-8.99, 1.66, 23.27], [-6.64, 0.0, 23.76], [-8.84, 5.85, 24.35], [-7.46, 3.91, 24.35], [-5.26, 3.33, 25.12], [-7.61, 1.66, 25.2], [-6.5, 5.76, 25.98], [-5.09, 1.06, 26.01], [-8.93, 5.04, 26.61], [-6.61, 3.35, 27.08], [-8.8, 2.63, 27.61], [-7.42, 0.6, 27.78], [-5.14, 0.05, 28.28], [-7.53, 4.99, 28.6], [-6.43, 2.41, 29.31], [-5.16, 4.44, 29.0], [-8.87, 1.56, 29.77], [-5.74, 5.97, 56.79], [-7.56, 1.82, 56.75], [-0.39, 1.69, 55.16], [-8.22, 6.12, 54.16], [-8.22, 2.79, 53.19], [-6.65, 0.58, 52.21], [-8.86, 0.48, 50.61], [-7.61, 5.14, 50.55], [-8.12, 2.76, 47.37], [-6.86, 0.78, 47.31], [-9.07, 0.68, 45.72], [-7.5, 5.11, 44.75], [-7.51, 1.79, 43.75], [-5.93, 6.22, 42.78], [-8.14, 6.12, 41.19], [-0.62, 1.92, 41.12], [-7.41, 1.75, 37.95], [-6.15, 6.42, 37.89], [-8.36, 6.32, 36.3], [-0.55, 1.89, 35.29], [-6.77, 0.77, 34.37], [-8.43, 3.05, 33.34], [-7.49, 5.12, 31.65], [-9.0, 0.76, 32.0], [-8.87, 3.75, 56.79], [-1.29, 6.25, 56.75], [-3.52, 6.12, 55.16], [-1.95, 3.9, 54.16], [-1.95, 0.58, 53.19], [-0.38, 5.01, 52.21], [-2.59, 4.91, 50.61], [-1.34, 2.93, 50.55], [-1.86, 0.54, 47.37], [-0.59, 5.21, 47.31], [-2.8, 5.11, 45.72], [-1.23, 2.89, 44.75], [-1.24, 6.22, 43.75], [-9.07, 4.0, 42.78], [-1.88, 3.9, 41.19], [-3.76, 6.35, 41.12], [-1.14, 6.18, 37.95], [-9.28, 4.2, 37.89], [-2.09, 4.1, 36.3], [-3.65, 6.3, 35.28], [-0.53, 5.22, 34.33], [-2.07, 0.75, 33.31], [-1.49, 3.04, 31.74], [-2.91, 5.17, 31.67], [-2.61, 1.54, 56.79], [-4.42, 4.04, 56.75], [-6.66, 3.9, 55.16], [-5.08, 1.68, 54.16], [-5.09, 5.01, 53.19], [-3.51, 2.79, 52.21], [-5.72, 2.7, 50.61], [-4.47, 0.71, 50.55], [-4.99, 4.97, 47.37], [-3.73, 2.99, 47.31], [-5.94, 2.89, 45.72], [-4.37, 0.67, 44.75], [-4.37, 4.0, 43.75], [-2.8, 1.78, 42.78], [-5.01, 1.69, 41.19], [-6.89, 4.13, 41.12], [-4.28, 3.96, 37.95], [-3.01, 1.98, 37.89], [-5.22, 1.88, 36.3], [-6.8, 4.09, 35.27], [-3.66, 3.0, 34.34], [-5.21, 5.16, 33.3], [-4.39, 0.75, 32.0], [-6.21, 3.01, 31.74]], "largest_force_eV_per_A": 0.057}, "notes_on_the_results": {"warnings": ["Alone, the slab of RuSi has states deep in its gap, as a face that isn't fully reconstructed does. Its bare levels, the dipole and the work may therefore be far from a real surface's, and so may the line-up where the crystals hardly bond.", "In r²SCAN's narrower gaps the two crystals' bands overlap, so charge that passes between them may make the offsets too small."]}, "run_times": ["structure search with the learned potential PET-MAD and D3 (184 atoms): 274 s on 16 vCPUs (AMD EPYC).", "r²SCAN+rVV10 potentials and edges of a bulk crystal in our DFT code, 2 runs (8 atoms): 6 to 10 s each on 16 vCPUs (AMD EPYC).", "HSE06 band edges of a bulk crystal in our DFT code, 2 runs (8 atoms): 9 s each on 16 vCPUs (AMD EPYC).", "r²SCAN+rVV10 relaxation of a slab in our DFT code, 3 runs (72 to 184 atoms): 206 to 1,580 s each on 16 vCPUs (AMD EPYC, Intel Xeon).", "r²SCAN+rVV10 single point of a slab in our DFT code, 3 runs (72 to 184 atoms): 49 to 331 s each on 16 vCPUs (AMD EPYC, Intel Xeon)."]}